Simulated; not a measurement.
{"series": "Adsorption of the chlorosilanes on TiN(111), with a full layer of F in the places of the next N", "what_changes": "the number of Cl", "about": "These values are gathered from the members' own records, and the series may have further members that aren't given here. A pair of members is compared in the methods that have both. The methods disagree on it if two put it in opposite orders, each by more than any stated margin, and it's otherwise too close to tell if one is within that margin. Signs are counted likewise. A percentage is null where the mean size is within the margin. Agreement between methods doesn't show that they're right.", "quantities": [{"quantity": "adsorption energy, in eV", "methods_and_checks": ["Plane-wave PAW DFT, with one adsorbate in a periodic slab's cell. A learned potential proposed the poses, r²SCAN+rVV10 relaxed the best, and the other functionals took its lowest structure, which they relaxed again on metals and left as it was elsewhere, so another form may be lower in them. Each value is for the lowest structure found in which the adsorbate stays whole, counted from the clean slab and the free adsorbate, and is negative for binding. A member that reacted in every start, or in effect in its lowest structure, is missing. Reactions weren't searched for and no barrier was calculated, so a member with no remark on a lower product may be only metastable too. Members can also differ in their cell, as each one's coverage shows, and unlike surfaces in their slab's thickness and in how fully they're ended."], "members": [{"member": "SiH4", "note": "1.1 per nm²; no bond to the surface; its class is unchecked against measurements", "r²SCAN+rVV10": -0.19, "rev-vdW-DF2": -0.17, "vdW-DF2": -0.19}, {"member": "SiH2Cl2", "note": "1.1 per nm²; no bond to the surface; its class is unchecked against measurements", "r²SCAN+rVV10": -0.32, "rev-vdW-DF2": -0.27, "vdW-DF2": -0.32}, {"member": "SiCl4", "note": "1.1 per nm²; no bond to the surface; its class is unchecked against measurements", "r²SCAN+rVV10": -0.39, "rev-vdW-DF2": -0.32, "vdW-DF2": -0.38}], "agreement": {"margin": 0.05, "all methods": {"on_each_member's_sign": {"agree": 3, "disagree": 0}, "on_each_pair's_order": {"agree": 2, "disagree": 0, "too_close_to_tell": 1}}, "rev-vdW-DF2 against r²SCAN+rVV10": {"on_each_member's_sign": {"agree": 3, "disagree": 0}, "on_each_pair's_order": {"agree": 2, "disagree": 0, "too_close_to_tell": 1}, "mean_difference": 0.0467, "mean_absolute_difference_as_percent_of_the_mean_size": 15.6, "mean_absolute_difference_in_changes_between_members_as_percent_of_their_mean_size": 25.0}, "vdW-DF2 against r²SCAN+rVV10": {"on_each_member's_sign": {"agree": 3, "disagree": 0}, "on_each_pair's_order": {"agree": 3, "disagree": 0}, "mean_difference": 0.00333, "mean_absolute_difference_as_percent_of_the_mean_size": 1.1, "mean_absolute_difference_in_changes_between_members_as_percent_of_their_mean_size": 5.0}}}]}